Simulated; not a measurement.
{"series": "Local modes of Ti_Hf–H_i in Hf₀.₅Zr₀.₅O₂ in hafnia's polar orthorhombic form, with Hf and Zr in alternate (001) planes, by charge", "what_changes": "the charge", "about": "These values are gathered from the members' own records, and the series may have further members that aren't given here. A pair of members is compared in the methods that have both. The methods disagree on it if two put it in opposite orders, each by more than any stated margin, and it's otherwise too close to tell if one is within that margin. Signs are counted likewise. A percentage is null where the mean size is within the margin. Agreement between methods doesn't show that they're right.", "quantities": [{"quantity": "the harmonic wavenumber of the highest local vibrational mode of the defect's light atoms and their neighbours, in cm⁻¹", "methods_and_checks": ["Plane-wave PAW DFT in VASP, by finite displacements, in cells of 64 to 224 sites. Each method relaxes the defect itself, on one fixed lattice. A mode counts as local only outside the host's phonon bands, so a defect with none may still vibrate faster than one whose mode lies in a gap between them. Another method's value is for the mode that is highest in r²SCAN, though it may not be that method's own highest. It's r²SCAN's value times their ratio, which may be from a smaller cell or fewer k-points. A small v is a vacancy. For modes of H, r²SCAN passed a check against 43 measured lines, mostly stretches, in Si, Ge, III–V and II–VI compounds and oxides. Taking the anharmonic fundamental where one is given, it was 3.3% off on average and 12% at worst, and its changes between defects in one host were 15% off, with the right sign in all 61 that were over 3%. Ten of those stretches have only a harmonic value, which was 5% too high on average. With the same anharmonic shifts, HSE06 was about 4% off (mostly too high), PBEsol 6% (mostly too low) and RPBE 3%."], "members": [{"member": "-3", "note": "In r²SCAN it lies 97% above the host's phonon bands. The light atom with the largest share is H (98%), which is nearest to Zr at 1.96 Å and Hf at 1.96 Å.", "r²SCAN": 1546.0, "HSE06": 1538.0, "PBEsol": 1488.0, "RPBE": 1534.0}, {"member": "0", "note": "In r²SCAN it lies 361% above the host's phonon bands. The light atom with the largest share is H (94%), which is nearest to O at 0.97 Å and Ti at 2.31 Å.", "r²SCAN": 3616.0, "HSE06": 3686.0, "PBEsol": 3426.0, "RPBE": 3529.0}, {"member": "+1", "note": "In r²SCAN it lies 362% above the host's phonon bands. The light atom with the largest share is H (94%), which is nearest to O at 0.97 Å and Ti at 2.34 Å.", "r²SCAN": 3624.0, "HSE06": 3694.0, "PBEsol": 3437.0, "RPBE": 3537.0}], "agreement": {"margin": 10.0, "all methods": {"on_each_member's_sign": {"agree": 3, "disagree": 0}, "on_each_pair's_order": {"agree": 2, "disagree": 0, "too_close_to_tell": 1}}, "HSE06 against r²SCAN": {"on_each_member's_sign": {"agree": 3, "disagree": 0}, "on_each_pair's_order": {"agree": 2, "disagree": 0, "too_close_to_tell": 1}, "mean_difference": 44.0, "mean_absolute_difference_as_percent_of_the_mean_size": 1.7, "mean_absolute_difference_in_changes_between_members_as_percent_of_their_mean_size": 3.8}, "PBEsol against r²SCAN": {"on_each_member's_sign": {"agree": 3, "disagree": 0}, "on_each_pair's_order": {"agree": 2, "disagree": 0, "too_close_to_tell": 1}, "mean_difference": -145.0, "mean_absolute_difference_as_percent_of_the_mean_size": 5.0, "mean_absolute_difference_in_changes_between_members_as_percent_of_their_mean_size": 6.4}, "RPBE against r²SCAN": {"on_each_member's_sign": {"agree": 3, "disagree": 0}, "on_each_pair's_order": {"agree": 2, "disagree": 0, "too_close_to_tell": 1}, "mean_difference": -62.0, "mean_absolute_difference_as_percent_of_the_mean_size": 2.1, "mean_absolute_difference_in_changes_between_members_as_percent_of_their_mean_size": 3.6}}}]}